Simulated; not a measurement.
{"formula": "FrCuCoS2", "space_group": "I-4m2", "property": "relaxed structure and formation energy", "method": {"name": "r²SCAN", "program": "dft", "known_error": "On compounds other than oxides and halides in our tests, it missed measured formation enthalpies by 0.06 eV per atom and volumes by 1.6% on average."}, "notes": ["DFT took every step of the relaxation. No distortion of lower symmetry was looked for, except any that an order of spins or orbitals brings, so the crystal may be unstable against one.", "The values with spin–orbit coupling rest on a further run, with no atom moved and the spins started along c. All the others leave it out.", "The hull is built from a list of measured and predicted phases of these elements, in the same method. Most of those were relaxed by a learned potential and then loosely by DFT, which in a few left the potential's cell as it was.", "Our list of phases has no other structure of this formula, so none was compared.", "Nearly all the compounds of Fr from which the hull is built are copies of like elements' compounds, so a missing competing phase is likelier than usual.", "Francium has no stable isotope, so this crystal is radioactive.", "Its gap is called direct or indirect in the zone of the magnetic cell, which is twice as large as the crystal's primitive cell and folds its bands.", "r²SCAN's large moments can open a gap in a chalcogenide or pnictide of Fe, Co or Ni that is really a metal, as FeSe is, though a real gap may also be over twice as wide.", "r²SCAN can choose the wrong magnetic order, or give one to a crystal that really has none."], "structure": {"cell": {"a": 3.991, "c": 14.271}, "sites": [["Fr", "2a", 0, 0, 0], ["Cu", "2c", 0, 0.5, 0.25], ["Co", "2d", 0, 0.5, 0.75], ["S", "4e", 0, 0, 0.3371]], "relaxed_in": "r²SCAN", "before_relaxation": {"source": "a guess, made by putting other elements into another crystal's structure, with its cell estimated from like compounds, by learned potentials and a fit to DFT's volumes", "space_group": "I-4m2", "cell": {"a": 3.982, "c": 14.208}, "sites": [["Fr", "2a", 0, 0, 0], ["Cu", "2c", 0, 0.5, 0.25], ["Co", "2d", 0, 0.5, 0.75], ["S", "4e", 0, 0, 0.3422]]}}, "values": {"formation_energy_eV_per_atom": -0.725, "energy_above_hull_meV_per_atom": 1, "band_gap_eV": 0.72, "gap_is_direct": false, "least_direct_gap_eV": 1.06, "density_g_per_cm3": 5.98, "volume_Å3_per_atom": 22.73, "magnetic_order": "antiferromagnetic", "kind_of_order_is_decided_in_this_method": true, "net_moment_μB_per_formula_unit": 0.0, "formation_energy_with_spin_orbit_eV_per_atom": -0.727, "band_gap_with_spin_orbit_eV": 0.72, "dimensions_of_bonding": 3, "is_polar": false, "nearest_neighbours_Å": {"Co–S": 2.35, "Cu–S": 2.35, "Fr–S": 3.66}, "neighbours": {"Fr": "8 S at 3.66 Å [FrS₈ cube]", "Cu": "4 S at 2.35 Å and 4 Co at 2.82 Å [CuS₄ tetrahedron, angles 106 to 116°]", "Co": "4 S at 2.35 Å and 4 Cu at 2.82 Å [CoS₄ tetrahedron, angles 106 to 116°]", "S": "2 Cu at 2.35 Å, 2 Co at 2.35 Å and 4 Fr at 3.66 Å"}, "shortest_distances_of_other_pairs_Å": {"Fr–Fr": 3.99, "Cu–Cu": 3.99, "Co–Co": 3.99}, "lowest_mixture_of_other_formulas": [{"formula": "Fr2Co3S4", "space_group": "Ibam", "share_of_atoms": 0.6, "formation_energy_eV_per_atom": -0.813, "structure_is_by_analogy": true}, {"formula": "FrCu3S2", "space_group": "P-3m1", "share_of_atoms": 0.4, "formation_energy_eV_per_atom": -0.596, "structure_is_by_analogy": true}], "energy_above_that_mixture_meV_per_atom": 1}, "notes_on_the_results": {"notes": ["Through its 4 S, Cu shares edges with 4 Co, and corners with 4 Cu (Cu–S–Cu 116°). Through its 4 S, Co shares edges with 4 Cu, and corners with 4 Co (Co–S–Co 116°). That count leaves out Fr.", "The formation energy is relative to bcc Fr (a calculated form, as the solid has never been made), fcc Cu, ferromagnetic fcc Co (lower in r²SCAN than its usual form) and orthorhombic S₈.", "The relaxed crystal is itself among the listed phases, one built by analogy with a form of CsCuCoS₂."]}, "run_times": {"relaxation_and_ground_state": ["r²SCAN single point, 9 runs: from 15 s (5 atoms, 400 k-points, light settings) to 91 s (10 atoms, 200 k-points, spin-polarised, light settings) on 4 vCPUs, summing to 5.2 min.", "r²SCAN single point (10 atoms, 288 k-points, spin-polarised, light settings): 19 s on 16 vCPUs (AMD EPYC).", "r²SCAN relaxation, 2 runs (spin-polarised): 55 s (5 atoms, 400 k-points, 5 steps) and 55 s (10 atoms, 96 k-points, 6 steps) on 16 vCPUs (Intel Xeon).", "r²SCAN single point with band energies, 3 runs (10 atoms, 160 k-points, spin-polarised): from 16 s (bands at 15 k-points) to 57 s (bands at 115 k-points) on 16 vCPUs, summing to 93 s.", "r²SCAN single point with band energies (10 atoms, 75 k-points, bands at 10 k-points, spin-polarised): 60 s on 4 vCPUs (Intel Xeon).", "r²SCAN+SOC single point with band energies (10 atoms, 75 k-points, bands at 10 k-points): 83 s on 16 vCPUs (Intel Xeon).", "Together these used 1.8 vCPU-hours."]}}